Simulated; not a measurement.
{"reaction": "Al(CH3)2F + HF → Al(CH3)F2 + CH4", "what": "Protolysis in the gas: the F of HF takes the place of CH3 on Al, and that leaves with its H.", "about": "One reaction of two uncharged molecules in the gas. The first is a precursor for atomic layer or chemical vapour deposition, a fragment of one or the product of its earlier exchanges, and the other a co-reactant, etchant, by-product or radical that it may meet. Such reactions run where doses overlap, and are only analogues of those on a surface. The reaction was listed by rule, so the same pair may react faster in another way, and its molecules may never have been made. Each is taken as a monomer, though some, such as BH3 and many of Al's, dimerise. Formulas show which atoms are joined, and no multiple bonds.", "method": {"program": "PySCF 2.15.1, in Gaussian basis sets with density fitting. Elements beyond Kr have scalar-relativistic core potentials, and lighter ones no relativity.", "search": "The learned potential OrbMol-v2 searched each molecule's shapes, conformers and spins. It sought the path from random guesses with the bonds half made, and by drawing the free molecules together, and followed each saddle down on both sides. Isomers of one complex are taken to interconvert freely.", "structures": "The lowest few forms of each molecule and the lowest path's saddles were relaxed in ωB97X-D3(BJ), in def2-TZVP with def2-SVP on C and H. So were that path's intermediates, and the reactants' complex and the deepest one where the potential binds them by over 34 kJ/mol, in one whole spin. That functional also gave the harmonic vibrations (by finite differences), the dipoles, the Mayer bond orders and the Hirshfeld charges, whose free atoms are spherical, spin-restricted Hartree–Fock ones.", "energies": "Single points on those structures in def2-TZVPD, with no counterpoise correction. ωB97M-V is the main method, and each molecule has the spin that is lowest in it. Open shells are unrestricted, and so is a singlet saddle, pair's complex or molecule with a partly filled d shell, where ωB97X-D3(BJ) finds that lower. Those states were tested for stability only in that functional, from which the others start. The d⁰ molecules of Cr, Ru and Os were tested too, unless a doubt says otherwise, but are taken as open shells only where all four functionals prefer that by 8 kJ/mol or more, since exact exchange favours it. Other singlet molecules are restricted and untested. r²SCAN has no exact exchange, and usually puts barriers too low. Spin–orbit coupling is left out, but for the levels of free O, OH and halogen atoms, which are from separate first-order PBE0 runs in our DFT code.", "CCSD(T)": "On restricted Hartree–Fock orbitals with a frozen core, in def2-TZVPP, plus MP2's change on going to def2-QZVPP. It isn't extrapolated to a complete basis. Transition metals' outer s and p shells, and the d shells of Ga to Br and In to I, are correlated in these valence bases with no counterpoise correction, which overbinds their saddles and complexes (by up to 26 kJ/mol, or 39%, in a few tests in MP2).", "thermal_terms": "Ideal gases at 1 bar, of rigid rotors with unscaled harmonic vibrations, each in one conformer. The entropy of modes under about 100 cm⁻¹ is damped by Grimme's formula. All the methods share these terms.", "rates": "Transition-state theory from the free reactants over each saddle, with Eckart's tunnelling. That is in series with their meeting, as hard spheres 5 Å across, and with the products' parting, by detailed balance with such a meeting (or for a single product, with its falling apart at kT/h). They're forward rates, in the limit of high pressure, with any complex in a steady state. An error of 10 kJ/mol changes one eightfold at 300 °C. The shared entropies' error can be tenfold too, and isn't in the spread."}, "known_errors": ["Against measurements on small molecules, ωB97M-V missed three of our five marks. Its reaction enthalpies are off by 7 kJ/mol on average (8%) in 27 cases with no transition metal, which passed, and by 20 (24%) in 14 with one, which missed. Its 16 rates of abstraction are off threefold on average, which passed. Its 12 other rates are off twentyfold, and their changes between like cases by 106%, which missed. The worst are its only two of transition metals: Ti(NMe2)4 with NH3 is ten million times too slow, for no known reason, and Fe(CO)4 with H2, which changes spin, 20,000 times too fast. Its 20 activation energies are off by 7 kJ/mol (42%), which missed. In that order CCSD(T), which lacks that Ti case, is off by 6%, 16%, elevenfold, eightfold and 21%. Four more cases have no calculated rate. Nearly all the rates are of silanes and germanes, and none is of Mo, W, Ru, Rh or Ir, nor of an exchange between centres, a silylation, an addition to an oxo or a transfer of O.", "In 47 random cases with a rate, most of them small, a separate search from other random starts gave one over ten times higher in 1 (2%), by 300,000 times, and over ten times lower in 2.", "DFT refines only the potential's lowest saddle for a stage, unless that fails. "], "molecules": {"Al(CH3)2F": {"spin": "singlet", "reacting_bonds": ["Al–C 1.94 Å, order 1.09"], "charges_e": ["Al +0.65"], "dipole_D": 1.97, "symmetry_number": 2}, "HF": {"spin": "singlet", "reacting_bonds": ["H–F 0.93 Å, order 0.97"], "dipole_D": 1.9, "symmetry_number": 1}, "Al(CH3)F2": {"spin": "singlet", "reacting_bonds": ["Al–F 1.65 Å, order 1.10"], "charges_e": ["Al +0.73"], "dipole_D": 2.3, "symmetry_number": 2}, "CH4": {"spin": "singlet", "reacting_bonds": ["H–C 1.10 Å, order 1.00"], "dipole_D": 0.0, "symmetry_number": 12}}, "reaction_enthalpy_at_298_K_kJ_mol": {"ωB97M-V": -184.5, "PW6B95-D3(BJ)": -187.5, "PBE0-D3(BJ)": -178.3, "r²SCAN-D4": -190.5, "CCSD(T)": -188.0, "range": "12.2 kJ/mol, 7% of their mean size", "signs": "agree"}, "of_which_zero_point_kJ_mol": 7.6, "reaction_entropy_at_298_K_J_mol_K": -18.3, "ωB97M-V_reaction_free_energy_at_1_bar_kJ_mol": {"100 °C": -178.0, "200 °C": -176.3, "300 °C": -174.4, "400 °C": -172.3}, "paths": [{"whole_spin": "singlet", "tries": 192, "path": "The lowest found. A lower one may exist.", "stages": [{"saddle_between": "the reactants' complex and the products' complex, by descents in DFT", "imaginary_mode_cm-1": "468i", "enthalpy_over_the_free_reactants_at_298_K_kJ_mol": {"ωB97M-V": -25.3, "PW6B95-D3(BJ)": -24.3, "PBE0-D3(BJ)": -29.9, "r²SCAN-D4": -40.5, "CCSD(T)": -20.5, "range": "20.0 kJ/mol, 71% of their mean size", "signs": "agree"}, "of_which_zero_point_kJ_mol": 3.9, "entropy_at_298_K_J_mol_K": -146.2, "parting": ["Al–C 2.04 Å, order 0.82", "H–F 1.05 Å, order 0.62"], "forming": ["Al–F 1.95 Å, order 0.45", "H–C 1.63 Å, order 0.26"], "charge_on_the_first_reactants_atoms_e": -0.04, "structure_Å": "Al 0.00 0.00 0.00; C -0.31 1.91 -0.11; H -0.44 2.24 -1.15; H 0.53 2.48 0.31; H -1.21 2.20 0.45; C 1.28 -0.90 -1.31; H 1.09 -1.71 -2.05; H 1.76 -0.10 -1.89; H 2.02 -1.35 -0.63; F -0.01 -0.76 1.48; F -1.29 -0.99 -1.08; H -0.33 -1.19 -1.44"}], "lowest_complexes_found": [{"what": "the reactants' complex", "enthalpy_over_the_free_reactants_at_298_K_kJ_mol": {"ωB97M-V": -48.3, "PW6B95-D3(BJ)": -46.9, "PBE0-D3(BJ)": -46.7, "r²SCAN-D4": -53.9, "range": "7.2 kJ/mol, 15% of their mean size", "signs": "agree"}, "entropy_at_298_K_J_mol_K": -135.5, "parting": ["Al–C 1.94 Å, order 1.08", "H–F 0.96 Å, order 0.83"], "forming": ["Al–F 2.10 Å, order 0.33", "H–C 3.43 Å, order 0.00"], "charge_on_the_first_reactants_atoms_e": -0.12}]}], "rates": {"°C": [100, 200, 300, 400], "log10_rate_constant_cm3_per_molecule_and_s": {"ωB97M-V": [-10.5, -11.0, -11.3, -11.5], "PW6B95-D3(BJ)": [-10.6, -11.1, -11.4, -11.6], "PBE0-D3(BJ)": [-9.9, -10.5, -10.9, -11.2], "r²SCAN-D4": [-9.3, -9.6, -10.0, -10.4], "CCSD(T)": [-11.2, -11.5, -11.8, -11.9], "range": [1.9, 1.9, 1.8, 1.5]}, "ωB97M-V_log10_chance_per_collision": [-1.2, -1.8, -2.2, -2.4], "ωB97M-V_limited_at_300_°C_by": "a saddle", "ωB97M-V_tunnelling_factor_at_the_highest_saddle": [1.0, 1.0, 1.0, 1.0]}, "doubts": ["Some of these results are doubtful; see the notes after them."], "notes_on_the_results": {"doubts": ["Its highest saddle lies below the free reactants in electronic energy, where transition-state theory overstates the rate. No barrier was sought on the way into the complex before it."]}, "run_times": ["search over shapes, conformers and spins, with the learned potential OrbMol-v2, 4 runs (2 to 10 atoms): 9 to 19 s each on 4 vCPUs (AMD EPYC, Intel Xeon).", "ωB97X-D3(BJ) relaxations and vibrations, and single points in four functionals, in PySCF, 4 runs (2 to 10 atoms): 10 to 128 s each on 4 vCPUs (AMD EPYC).", "search for a reaction's path, with the learned potential OrbMol-v2, 2 runs (12 atoms): 233 to 428 s each on 16 vCPUs (AMD EPYC).", "ωB97X-D3(BJ) saddle search and vibrations, and single points in four functionals, in PySCF (12 atoms): 1,569 s on 8 vCPUs (AMD EPYC).", "ωB97X-D3(BJ) relaxation of a complex, its vibrations, and single points in four functionals, in PySCF (12 atoms): 733 s on 8 vCPUs (AMD EPYC).", "CCSD(T) in a triple-zeta basis, and MP2 in that and a quadruple-zeta one, in PySCF, 2 runs (10 to 12 atoms): 176 to 490 s each on 8 vCPUs (AMD EPYC).", "CCSD(T) in a triple-zeta basis, and MP2 in that and a quadruple-zeta one, in PySCF, 3 runs (2 to 7 atoms): 4 to 162 s each on 4 vCPUs (AMD EPYC)."]}